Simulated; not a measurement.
{"property": "ideal shear strength", "host": "Ti2AlC", "host_structure": "MAX-phase", "load": "shear on (0 0 0 1) along [1 -1 0 0]", "series": ["Ideal strengths of MAX-phase Ti2AlC", "The ideal strength of MAX-phase crystals in shear on (0 0 0 1) along [1 -1 0 0]"], "definition": "The crystal's (0 0 0 1) planes, whose normal is z, are sheared evenly towards [1 -1 0 0], which is x, with its atoms and the other five stresses relaxed. The ideal strength is the first peak of the true stress against the engineering strain, along a path that keeps the cell's periodicity and the symmetry that the load leaves. It is an upper bound for a crystal with no defects, and real ones usually fail far below it.", "method": "r²SCAN, PBEsol and RPBE each relaxed the crystal and followed its own path, in VASP 6.6.1 (a patched build), in a cell of 8 atoms with 1,024 k-points and Methfessel–Paxton smearing of 0.2 eV. All values are from plane waves to 600 eV and the PAW datasets Ti_sv_GW, Al and C_GW_new. Stresses were corrected for the basis's Pulay stress. An optimiser of ours relaxed whatever the load's symmetry leaves free, until what was left should change the stress by about 1% or 0.02 GPa, though a point, even the peak, can be some 6% high where the crystal is about to give way. The highest point was then nudged, within that symmetry, and relaxed again more tightly. A fall of under 2% or 0.12 GPa isn't counted as a peak. The peak is the highest calculated point, so its strain can be off by half a step, and its stress can be about 2% low. The runs had no spin, and at the highest stress a start from parallel moments found no lower state. r²SCAN's path was tested near its highest stress, and further back if it was unstable there. The test took the phonons by finite displacements (Phonopy), at the 2 wavevectors of a supercell of 16 atoms with 288 k-points, and long waves in every direction from the elastic constants under that stress. It misses instabilities at other wavevectors, and any that has healed by that strain. Wavevectors are in the conventional cell's reciprocal vectors. There is no spin–orbit coupling, zero-point motion or temperature.", "known_errors": "On the cases calculated so far, the main method missed its check against published measurements, most of them taken from abstracts or at second hand: a crystal's lowest limit in shear differed from the stress at an indenter's first pop-in by 38% (1.9 GPa) at the median of 22 crystals, and was the higher in 12, and the order was right in 83% of the pairs whose measurements differ by over 30%. In a sample of cases, a finer k-mesh with less smearing moved most peaks by under 1%, but several metals' by up to 7%. Where a curve pauses, the mesh can also decide whether that pause counts as the first peak, and so change the value severalfold. Single points in a second code, our DFT code, on the same structures gave most peak stresses within 2%, and all over 1 GPa within 6%. A metal's first slope is less certain than its peak. ", "peak_stress_GPa": {"r2SCAN": 9.87, "PBEsol": 9.34, "RPBE": 8.63}, "agreement": "The methods span 1.24 GPa, or 13% of their mean size.", "strain_at_the_peak_percent": {"r2SCAN": 11.5, "PBEsol": 11.1, "RPBE": 11.4}, "how_the_path_ends": {"r2SCAN, PBEsol and RPBE": "The stress passes through a smooth peak."}, "earlier_instability": "In r²SCAN no tested phonon or long wave is clearly unstable at a strain of 10.5%, where the stress is 99% of its highest.", "peak_stress_over_modulus_under_this_load_r2SCAN": 0.083, "unstrained_crystal": {"space_group": "P6_3/mmc (194)", "conventional_cell_to_which_the_indices_refer": {"r2SCAN": {"a_ang": 3.055, "c_ang": 13.712, "gamma": 120.0}, "PBEsol": {"a_ang": 3.038, "c_ang": 13.639, "gamma": 120.0}, "RPBE": {"a_ang": 3.085, "c_ang": 13.837, "gamma": 120.0}}, "modulus_under_this_load_from_the_elastic_constants_r2SCAN_GPa": 119, "the_same_from_a_parabola_through_the_path's_first_three_points_r2SCAN_GPa": 121, "structure_r2SCAN": {"cell_ang": [[2.645, 1.527, 0.0], [-2.645, 1.527, 0.0], [0.0, 0.0, 13.712]], "atoms_ang": ["Ti -0.882 1.527 8.001", "Ti 0.882 1.527 1.145", "Ti 0.882 1.527 5.711", "Ti -0.882 1.527 12.567", "Al -0.882 1.527 3.428", "Al 0.882 1.527 10.284", "C 0.000 0.000 0.000", "C 0.000 0.000 6.856"]}}, "path_r2SCAN": {"columns": ["strain_percent", "stress_GPa", "energy_meV_per_atom", "volume_change_percent", "strain_along_z_percent", "the_Ti–Al_bond_that_stretches_most_ang"], "rows": ["0.0 | 0.0 | 0.0 | 0.0 | 0.0 | 2.885", "1.4 | 1.67 | 1.0 | 0.0 | 0.0 | 2.912", "3.5 | 4.08 | 6.3 | 0.1 | 0.1 | 2.96", "7.0 | 7.58 | 24.2 | 0.4 | 0.5 | 3.063", "8.8 | 8.86 | 36.8 | 0.6 | 0.7 | 3.13", "10.5 | 9.72 | 51.0 | 0.8 | 0.9 | 3.209", "11.5 | 9.87 | 59.6 | 1.0 | 1.1 | 3.265", "12.2 | 9.81 | 66.0 | 1.1 | 1.2 | 3.31", "12.7 | 9.66 | 69.7 | 1.1 | 1.2 | 3.341", "13.1 | 9.37 | 73.3 | 1.1 | 1.2 | 3.375", "14.0 | 8.42 | 80.1 | 1.2 | 1.3 | 3.452"]}, "tests_of_stability_r2SCAN": {"columns": ["strain_percent", "lowest_phonon", "stiffness_of_the_softest_long_wave_GPa"], "rows": ["10.5 | 0.81 THz at q = (0, 0, 0.5) | 29.5"]}, "path_PBEsol_strain_percent_and_stress_GPa": "0.0 0.0; 1.4 1.62; 3.5 3.97; 7.0 7.36; 8.8 8.53; 10.5 9.29; 11.1 9.34; 12.2 9.14; 14.0 6.94", "path_RPBE_strain_percent_and_stress_GPa": "0.0 0.0; 1.4 1.48; 3.5 3.62; 7.0 6.69; 8.8 7.8; 10.5 8.52; 11.4 8.63; 12.2 8.53; 12.7 8.37; 13.1 8.11; 14.0 7.2", "at_the_highest_stress_r2SCAN": {"space_group": "C2/m (12)", "stresses_xx_yy_zz_yz_xz_xy_GPa_tension_positive": [0.0, -0.01, 0.0, 0.0, 9.87, 0.0], "bonds_in_the_cell_with_their_lengths_unstrained_and_here_ang": ["2 Ti–Al: 2.88 to 3.27", "4 Ti–Al: 2.88 to 2.97", "6 Ti–C: 2.10 to 2.12", "2 Al–Al: 3.05 to 3.06", "4 Al–Al: 3.05 to 3.05", "4 Ti–C: 2.10 to 2.09", "2 Ti–C: 2.10 to 2.07", "4 Ti–Al: 2.88 to 2.82", "2 Ti–Al: 2.88 to 2.79"], "structure": {"cell_ang": [[2.635, 1.532, 0.0], [-2.635, 1.532, 0.0], [1.578, 0.0, 13.859]], "atoms_ang": ["Ti -0.055 1.532 8.072", "Ti 0.915 1.532 1.145", "Ti 1.633 1.532 5.786", "Ti 0.663 1.532 12.714", "Al -0.649 1.532 3.451", "Al 2.227 1.532 10.408", "C 0.000 0.000 0.000", "C 0.789 0.000 6.929"]}}, "run_times": ["r²SCAN relaxation of the crystal, in VASP (8 atoms): 988 s on 32 vCPUs (AMD EPYC).", "r²SCAN relaxations along the path, in VASP, 3 runs (8 atoms): 1,234 to 1,373 s each on 32 vCPUs (AMD EPYC).", "r²SCAN single point at the peak, and a trial of moments, in VASP (8 atoms): 545 s on 32 vCPUs (AMD EPYC).", "r²SCAN phonons and stiffness of the unstrained crystal, in VASP (32 atoms): 6,806 s on 32 vCPUs (AMD EPYC).", "r²SCAN phonons and stiffness of the strained crystal, in VASP (16 atoms): 10,234 s on 32 vCPUs (AMD EPYC).", "PBEsol relaxation of the crystal, in VASP (8 atoms): 136 s on 32 vCPUs (AMD EPYC).", "PBEsol relaxations along the path, in VASP (8 atoms): 1,358 s on 32 vCPUs (AMD EPYC).", "RPBE relaxation of the crystal, in VASP (8 atoms): 148 s on 32 vCPUs (Intel Xeon).", "RPBE relaxations along the path, in VASP (8 atoms): 1,414 s on 32 vCPUs (AMD EPYC)."]}